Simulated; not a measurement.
{"series": "Adsorption of OHx on α-cristobalite SiO₂(101) with 2.4 OSiMe₃ and 2.4 OH per nm²", "what_changes": "the number of H", "about": "These values are gathered from the members' own records, and the series may have further members that aren't given here. A pair of members is compared in the methods that have both. The methods disagree on it if two put it in opposite orders, each by more than any stated margin, and it's otherwise too close to tell if one is within that margin. Signs are counted likewise. A percentage is null where the mean size is within the margin. Agreement between methods doesn't show that they're right.", "quantities": [{"quantity": "adsorption energy, in eV", "methods_and_checks": ["Plane-wave PAW DFT, with one adsorbate in a periodic slab's cell. A learned potential proposed the poses, r²SCAN+rVV10 relaxed the best, and the other functionals took its lowest structure, which they relaxed again on metals and left as it was elsewhere, so another form may be lower in them. Each value is for the lowest structure found in which the adsorbate stays whole, counted from the clean slab and the free adsorbate, and is negative for binding. A member that reacted in every start, or in effect in its lowest structure, is missing. Reactions weren't searched for and no barrier was calculated, so a member with no remark on a lower product may be only metastable too. Members can also differ in their cell, as each one's coverage shows, and unlike surfaces in their slab's thickness and in how fully they're ended."], "members": [{"member": "O", "note": "0.6 per nm²; O bonded to the surface's Si at 1.68 Å, hydrogen-bonded, with 1 Si–O bond of the slab opened, reaching below the outermost atoms; the search also met a lower product of a reaction, at -5.64 eV in r²SCAN+rVV10; its class is unchecked against measurements; its own record has a doubt", "r²SCAN+rVV10": -1.49, "rev-vdW-DF2": -1.94, "RPBE-D3": -1.59, "HSE06-D3": -1.27, "ωB97M-V": -1.38}, {"member": "OH", "note": "0.6 per nm²; hydrogen-bonded, reaching below the outermost atoms; the search also met a lower product of a reaction, at -1.54 eV in r²SCAN+rVV10; its class is unchecked against measurements", "r²SCAN+rVV10": -0.68, "rev-vdW-DF2": -0.67, "RPBE-D3": -0.53, "HSE06-D3": -0.56, "ωB97M-V": -0.6}, {"member": "H2O", "note": "0.6 per nm²; hydrogen-bonded, reaching below the outermost atoms; its class is unchecked against measurements", "r²SCAN+rVV10": -0.82, "rev-vdW-DF2": -0.74, "RPBE-D3": -0.63, "HSE06-D3": -0.74, "ωB97M-V": -0.75}], "agreement": {"margin": 0.05, "all methods": {"on_each_member's_sign": {"agree": 3, "disagree": 0}, "on_each_pair's_order": {"agree": 3, "disagree": 0}}, "rev-vdW-DF2 against r²SCAN+rVV10": {"on_each_member's_sign": {"agree": 3, "disagree": 0}, "on_each_pair's_order": {"agree": 3, "disagree": 0}, "mean_difference": -0.12, "mean_absolute_difference_as_percent_of_the_mean_size": 18.1, "mean_absolute_difference_in_changes_between_members_as_percent_of_their_mean_size": 65.4}, "RPBE-D3 against r²SCAN+rVV10": {"on_each_member's_sign": {"agree": 3, "disagree": 0}, "on_each_pair's_order": {"agree": 3, "disagree": 0}, "mean_difference": 0.08, "mean_absolute_difference_as_percent_of_the_mean_size": 14.7, "mean_absolute_difference_in_changes_between_members_as_percent_of_their_mean_size": 35.8}, "HSE06-D3 against r²SCAN+rVV10": {"on_each_member's_sign": {"agree": 3, "disagree": 0}, "on_each_pair's_order": {"agree": 3, "disagree": 0}, "mean_difference": 0.14, "mean_absolute_difference_as_percent_of_the_mean_size": 14.0, "mean_absolute_difference_in_changes_between_members_as_percent_of_their_mean_size": 17.3}, "ωB97M-V against r²SCAN+rVV10": {"on_each_member's_sign": {"agree": 3, "disagree": 0}, "on_each_pair's_order": {"agree": 3, "disagree": 0}, "mean_difference": 0.0867, "mean_absolute_difference_as_percent_of_the_mean_size": 8.7, "mean_absolute_difference_in_changes_between_members_as_percent_of_their_mean_size": 4.9}}}]}